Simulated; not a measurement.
{"formula": "Ba2RuOF6", "space_group": "Cc", "property": "elastic stiffness", "method": {"name": "r²SCAN, from the stresses under strains of about 1% with the atoms relaxed, at 0 K", "program": "dft", "known_error": "In our tests of r²SCAN on semiconductors and insulators without moments, the bulk modulus was typically 6% from the measured one (167 crystals), and the shear modulus 4%, mostly too high (57). The strained cells have tetrahedra with Blöchl's correction."}, "notes": ["The constants are the independent ones, in Voigt's notation, with x along a and y in the plane of a and b.", "The first three moduli are a polycrystal's, as Hill's means of Reuss's and Voigt's bounds, and they give the sound speeds and the Debye temperature. The hydrostatic bulk modulus is a single crystal's, in the limit of zero pressure. The minimum conductivity is Cahill's estimate of what vibrations alone would carry in the same solid fully disordered, at high temperature, and isn't the crystal's.", "An elastically stable crystal can still have unstable vibrations."], "caution": "The crystal's structure or ground state is in some doubt; see the notes after the results.", "values": {"bulk_modulus_GPa": 65.2, "shear_modulus_GPa": 33.0, "young_modulus_GPa": 84.8, "poisson_ratio": 0.28, "elastically_stable": true, "elastic_constants_GPa": {"C11": 107, "C12": 40.1, "C13": 57.2, "C22": 86.2, "C23": 42.1, "C33": 148, "C44": 33.1, "C55": 51.1, "C66": 30.3, "C15": -24.5, "C25": 8.1, "C35": -36.9, "C46": 0.5}, "density_g_per_cm3": 5.41, "hydrostatic_bulk_modulus_GPa": 61.5, "bulk_modulus_bounds_GPa": [61.5, 68.9], "shear_modulus_bounds_GPa": [29.7, 36.3], "universal_anisotropy_index": 1.2, "bulk_over_shear_modulus": 1.97, "young_moduli_along_x_y_z_GPa": [69.8, 56.2, 91.5], "linear_compressibilities_along_x_y_z_per_TPa": [5.94, 6.62, 3.69], "longitudinal_sound_speed_km_per_s": 4.49, "transverse_sound_speed_km_per_s": 2.47, "mean_sound_speed_km_per_s": 2.75, "debye_temperature_K": 329, "minimum_lattice_thermal_conductivity_W_per_m_K": 0.84}, "structure": {"cell": {"a": 11.495, "b": 9.312, "c": 7.135, "beta": 125.66}, "sites": [["Ba", "4a", 0, 0.1204, 0], ["Ba", "4a", 0.2012, 0.3312, 0.6565], ["Ru", "4a", 0.3725, 0.0027, 0.5367], ["O", "4a", 0.3669, 0.0388, 0.7821], ["F", "4a", -0.0027, 0.1537, 0.3674], ["F", "4a", 0.0634, 0.4072, 0.1817], ["F", "4a", 0.1783, 0.09, 0.8711], ["F", "4a", 0.2769, 0.1924, 0.3923], ["F", "4a", 0.3175, 0.4612, 0.0513], ["F", "4a", 0.4708, 0.1799, 0.1883]], "relaxed_in": "r²SCAN", "starting_structure": "a guess, made by putting other elements into another crystal's structure, and relaxing or resizing it with learned potentials"}, "ground_state": {"method": "r²SCAN", "program": "dft", "energy_above_hull_meV_per_atom": 6, "magnetic_order": "none"}, "notes_on_the_results": {"notes": ["The remaining notes are on the crystal's structure and ground state.", "In r²SCAN, a gap as narrow as this crystal's is often half the real one, or less."]}, "run_times": {"this_property": ["r²SCAN relaxation in a fixed cell for the elastic constants, 9 runs (20 atoms, 810 k-points): from 58 s (2 steps) to 1.9 min (7 steps) on 16 vCPUs (AMD EPYC), summing to 14 min.", "r²SCAN single point for the elastic constants (20 atoms, 810 k-points): 44 s on 16 vCPUs (AMD EPYC).", "Together these used 3.8 vCPU-hours."]}}